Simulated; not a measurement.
{"formula": "Ba3Bi2O6", "space_group": "P-1", "property": "band gap", "method": {"name": "HSE06, without phonons or spin–orbit coupling, but for the values that name the coupling", "program": "our DFT code"}, "notes": ["The change that spin–orbit coupling makes to the gap is from HSE06 made self-consistent with it.", "Coordinates of k are in the reciprocal axes of the conventional cell."], "structure": {"cell": {"a": 6.344, "b": 9.93, "c": 12.091, "alpha": 74.26, "beta": 89.59, "gamma": 71.58}, "sites": [["Ba", "1a", 0, 0, 0], ["Ba", "2i", 0.1159, 0.7279, 0.7838], ["Ba", "2i", 0.1799, 0.6026, 0.1997], ["Ba", "2i", 0.4065, 0.2095, 0.4254], ["Ba", "2i", 0.4925, 0.0343, 0.799], ["Bi", "2i", 0.0475, 0.8916, 0.3836], ["Bi", "2i", 0.2535, 0.5029, 0.5742], ["Bi", "2i", 0.3497, 0.3398, 0.989], ["O", "2i", 0.0278, 0.4212, 0.3456], ["O", "2i", 0.1181, 0.8757, 0.2193], ["O", "2i", 0.2229, 0.0391, 0.3699], ["O", "2i", 0.2579, 0.9453, 0.6676], ["O", "2i", 0.2758, 0.32, 0.1562], ["O", "2i", 0.2798, 0.1553, 0.9752], ["O", "2i", 0.3049, 0.7449, 0.9835], ["O", "2i", 0.3115, 0.279, 0.6396], ["O", "2i", 0.4449, 0.5557, 0.6853]], "relaxed_in": "r²SCAN", "starting_structure": "a guess, made by putting other elements into another crystal's structure, and relaxing or resizing it with learned potentials"}, "values": {"band_gap_eV": 4.06, "gap_type": "indirect, but nearly direct", "valence_top_at": "zone-boundary point k = (0.5, 0, −0.5)", "conduction_bottom_at": "Γ", "least_direct_gap_eV": 4.08, "least_direct_gap_at": "zone-boundary point k = (0.5, 0, −0.5)", "band_gap_with_spin_orbit_eV": 3.99, "least_direct_gap_with_spin_orbit_eV": 4.01}, "ground_state": {"method": "r²SCAN", "program": "our DFT code", "energy_above_hull_meV_per_atom": 0, "band_gap_eV": 3.39, "band_gap_with_spin_orbit_eV": 3.33, "magnetic_order": "none"}, "notes_on_the_results": {"notes": ["The remaining notes are on the crystal's structure and ground state.", "An estimate puts this formula's other structure higher. It rests on a stored DFT result in VASP's r²SCAN, shifted by a fit to the scale of our DFT code's r²SCAN. Only the shift depends on a structure that a learned potential relaxed."], "on_the_method": {"known_error": "In our tests on crystals other than halides to which it gave 4 to 6 eV, HSE06 missed 14 measured band gaps by 0.4 eV on average, nearly always too narrow, and 28 edges of absorption by as much, either way."}}, "run_times": {"this_property": ["Our DFT code, HSE06 single point with band energies (33 atoms, 12 k-points, bands at 4 k-points): 37 s on 32 vCPUs (AMD EPYC).", "Our DFT code, HSE06 single point with band energies (33 atoms, 6 k-points, bands at 2 k-points): 25 s on 16 vCPUs (AMD EPYC).", "Our DFT code, HSE06+SOC single point with band energies (33 atoms, 6 k-points, bands at 2 k-points): 2.5 min on 32 vCPUs (AMD EPYC).", "Together these used 1.8 vCPU-hours."]}}